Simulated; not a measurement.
{"series": "Adsorption of the chlorosilanes on β-Si₃N₄(0001) with 6.0 NH₂ and 6.0 NH per nm², beyond DFT", "what_changes": "the number of Cl", "about": "These values are gathered from the members' own records, and the series may have further members that aren't given here. A pair of members is compared in the methods that have both. The methods disagree on it if two put it in opposite orders, each by more than any stated margin, and it's otherwise too close to tell if one is within that margin. Signs are counted likewise. A percentage is null where the mean size is within the margin. Agreement between methods doesn't show that they're right.", "quantities": [{"quantity": "adsorption energy, in eV", "methods_and_checks": ["Plane-wave PAW DFT, with one adsorbate in a periodic slab's cell. A learned potential proposed the poses, r²SCAN+rVV10 relaxed the best, and the other functionals took its lowest structure, which they relaxed again on metals and left as it was elsewhere, so another form may be lower in them. Each value is for the lowest structure found in which the adsorbate stays whole, counted from the clean slab and the free adsorbate, and is negative for binding. A member that reacted in every start, or in effect in its lowest structure, is missing. Reactions weren't searched for and no barrier was calculated, so a member with no remark on a lower product may be only metastable too. Members can also differ in their cell, as each one's coverage shows, and unlike surfaces in their slab's thickness and in how fully they're ended. The methods beyond DFT are single points on r²SCAN+rVV10's structures. The RPA takes the whole slab and PBEsol's orbitals, and rSE adds renormalised single excitations. A CCSD(T)-corrected value is RPA+rSE's on the slab, or failing that r²SCAN+rVV10's, plus CCSD(T)'s difference from it on a capped cluster."], "members": [{"member": "SiH4", "note": "0.7 per nm²; no bond to the surface; in r²SCAN+rVV10 its class is unchecked against measurements; in CCSD(T) its class is unchecked against measurements", "CCSD(T)-corrected": -0.2, "RPA+rSE": -0.22, "RPA": -0.13, "r²SCAN+rVV10": -0.23, "rev-vdW-DF2": -0.18, "RPBE-D3": -0.23, "HSE06-D3": -0.29, "ωB97M-V": -0.27}, {"member": "SiH2Cl2", "note": "0.7 per nm²; no bond to the surface; in r²SCAN+rVV10 its class is unchecked against measurements; in CCSD(T) its class is unchecked against measurements", "CCSD(T)-corrected": -0.49, "RPA+rSE": -0.55, "RPA": -0.36, "r²SCAN+rVV10": -0.57, "rev-vdW-DF2": -0.46, "RPBE-D3": -0.57, "HSE06-D3": -0.66, "ωB97M-V": -0.65}, {"member": "SiCl4", "note": "0.7 per nm²; Si bonded to the surface's N at 1.72 Å, hydrogen-bonded, with 1 N–H bond of the slab opened; in r²SCAN+rVV10 its class is unchecked against measurements; in CCSD(T) its class is unchecked against measurements", "CCSD(T)-corrected": -0.48, "RPA+rSE": -0.53, "RPA": -0.31, "r²SCAN+rVV10": -0.6, "rev-vdW-DF2": -0.52, "RPBE-D3": -0.49, "HSE06-D3": -0.82, "ωB97M-V": -0.63}], "agreement": {"margin": 0.05, "all methods": {"on_each_member's_sign": {"agree": 3, "disagree": 0}, "on_each_pair's_order": {"agree": 2, "disagree": 1}}, "RPA+rSE against CCSD(T)-corrected": {"on_each_member's_sign": {"agree": 3, "disagree": 0}, "on_each_pair's_order": {"agree": 2, "disagree": 0, "too_close_to_tell": 1}, "mean_difference": -0.0433, "mean_absolute_difference_as_percent_of_the_mean_size": 11.1, "mean_absolute_difference_in_changes_between_members_as_percent_of_their_mean_size": 13.8}, "RPA against CCSD(T)-corrected": {"on_each_member's_sign": {"agree": 3, "disagree": 0}, "on_each_pair's_order": {"agree": 2, "disagree": 0, "too_close_to_tell": 1}, "mean_difference": 0.123, "mean_absolute_difference_as_percent_of_the_mean_size": 31.6, "mean_absolute_difference_in_changes_between_members_as_percent_of_their_mean_size": 34.5}, "r²SCAN+rVV10 against CCSD(T)-corrected": {"on_each_member's_sign": {"agree": 3, "disagree": 0}, "on_each_pair's_order": {"agree": 2, "disagree": 0, "too_close_to_tell": 1}, "mean_difference": -0.0767, "mean_absolute_difference_as_percent_of_the_mean_size": 19.7, "mean_absolute_difference_in_changes_between_members_as_percent_of_their_mean_size": 31.0}, "rev-vdW-DF2 against CCSD(T)-corrected": {"on_each_member's_sign": {"agree": 3, "disagree": 0}, "on_each_pair's_order": {"agree": 2, "disagree": 0, "too_close_to_tell": 1}, "mean_difference": 0.00333, "mean_absolute_difference_as_percent_of_the_mean_size": 7.7, "mean_absolute_difference_in_changes_between_members_as_percent_of_their_mean_size": 24.1}, "RPBE-D3 against CCSD(T)-corrected": {"on_each_member's_sign": {"agree": 3, "disagree": 0}, "on_each_pair's_order": {"agree": 2, "disagree": 0, "too_close_to_tell": 1}, "mean_difference": -0.04, "mean_absolute_difference_as_percent_of_the_mean_size": 10.3, "mean_absolute_difference_in_changes_between_members_as_percent_of_their_mean_size": 24.1}, "HSE06-D3 against CCSD(T)-corrected": {"on_each_member's_sign": {"agree": 3, "disagree": 0}, "on_each_pair's_order": {"agree": 2, "disagree": 0, "too_close_to_tell": 1}, "mean_difference": -0.2, "mean_absolute_difference_as_percent_of_the_mean_size": 51.3, "mean_absolute_difference_in_changes_between_members_as_percent_of_their_mean_size": 86.2}, "ωB97M-V against CCSD(T)-corrected": {"on_each_member's_sign": {"agree": 3, "disagree": 0}, "on_each_pair's_order": {"agree": 2, "disagree": 0, "too_close_to_tell": 1}, "mean_difference": -0.127, "mean_absolute_difference_as_percent_of_the_mean_size": 32.5, "mean_absolute_difference_in_changes_between_members_as_percent_of_their_mean_size": 31.0}}}]}